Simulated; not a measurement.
{"subject": "a clean grain boundary", "material": "RhAl (CsCl type)", "boundary": "Σ13 (510)[001] symmetric tilt boundary", "method": "Plane-wave PAW DFT in our DFT code, at 0 K, without vibrations or spin–orbit coupling. The cell is a periodic bicrystal of 84 atoms, with two equivalent boundaries about 13 Å apart. r²SCAN relaxed its atoms (to 0.01 eV/Å, from a shaken start in place of the program's test for saddles) and its third vector, with the other two held at r²SCAN's bulk lattice. The boundary's energy is the bicrystal's excess over the perfect crystal, on the same k-points in the plane. The work of separation is the energy to part one boundary into two faces in the same repeat, so it has no plastic work and no larger reconstruction. The faces are as the cut leaves them, and may keep part of the boundary. r²SCAN relaxed the faces on a coarser mesh, and their energy is on the bicrystal's. The values in PBEsol and RPBE are single points on r²SCAN's structures, scaled evenly to each method's own bulk volume. The bicrystal's mesh has 80 k-points, a Gaussian smearing of 0.15 eV is extrapolated to none, and the smooth cutoff's middle is 450 eV in r²SCAN, 450 eV in PBEsol and 450 eV in RPBE. The search for lower electronic states was on for these energies.", "search": "Potentials only proposed the structures. 738 trials, many with annealing, varied the grains' slide and the boundary's number of atoms, in repeats of up to 2 coincidence cells, at the crystal's own composition. Most ran on the learned potential NEP89, and the learned potential PET-MAD ranked the best. The first two searches, which were independent, ended on the same energy. r²SCAN relaxed 4 candidates, and this is the lowest that ended soundly, or the simplest within 0.003 J/m² plus 0.7% of it. The cut is the weakest that the potential found among 65 flat and wavy ones, with the two weakest compared in r²SCAN.", "lab_check": "Our energies of conducting compounds' boundaries have no lab check, as we found no usable measurement.", "our_tests": "These are of samples from all our crystals. Of 62 boundaries searched again, about three times as long and from other seeds, 4 fell by 3 to 5% in energy and no other by over 1%. In 30, grains 1.7 times as thick changed the energy by 1.3% on average (at most 6.5%), and the excess volume by 0.03 Å (10% of its mean). Relaxing 13 again, with no symmetry and the program's own tolerances and test for saddles, left 12 within 0.5%, while one grain of the other transformed. On six, VASP's r²SCAN was within 3% of our DFT code's in the work of separation, and in the energy within 4%, or 0.003 J/m² for a twin of 0.02.", "doubts": ["Its work of separation is an upper bound, as a larger repeat or a further search may find a weaker cut."], "geometry": {"relation": "The upper grain is the lower one turned by 180° about the boundary's normal.", "disorientation_deg": 22.6, "lower_grain's_directions": {"x": "[001]", "y": "[1-50]"}, "r²SCAN_lattice_constants_A": [2.979, 2.979, 2.979], "in_series": ["symmetric tilt about [001], at 22.6° (the tilt angle, which is 0° on (100))"]}, "boundary_energy_J_m2": {"r²SCAN": 1.351, "PBEsol": 1.317, "RPBE": 1.149}, "work_of_separation_J_m2": {"r²SCAN": 3.78, "PBEsol": 4.03, "RPBE": 3.13}, "agreement": "The methods agree on the sign of the boundary's energy, and span 15% of r²SCAN's value. The methods agree on the sign of the work of separation, and span 24% of r²SCAN's value.", "r²SCAN_form": {"about": "A bond joins unlike atoms within 3.22 Å, so any between like atoms go uncounted. An atom is disturbed if its nearest shells, of twelve or more atoms, lie, as a root mean square, over a tenth of the shortest bond from their places in either grain. A hole's radius is the distance from its middle to the nearest nucleus. Counts are for one boundary.", "excess_volume_A3_per_A2": 0.41, "repeat_in_coincidence_cells": 1, "repeat's_area_A2": 45.2, "the_boundary's_plane_is": "a mirror", "disturbed_atoms_per_nm2": 35.4, "net_bonds_missing_per_nm2": 8.8, "bonds_cut_in_separation_per_nm2": 35.4, "shortest_distances_A": {"bicrystal": {"Al–Al": 2.6, "Al–Rh": 2.45, "Rh–Rh": 2.59}, "bulk": {"Al–Al": 2.98, "Al–Rh": 2.58, "Rh–Rh": 2.98}}, "roomiest_hole's_radius_A": {"bicrystal": 2.28, "bulk": 1.67}}, "r²SCAN_sites": {"about": "The 12 most disturbed of the boundary's unlike sites, and then the bulk's.", "columns": ["element", "height_over_the_boundary_A", "in_each_repeat", "bonds", "shortest_bond_A", "mean_bond_A", "voronoi_volume_A3"], "rows": [["Al", 0.0, 1, 8, 2.73, 2.8, 16.8], ["Rh", 0.0, 1, 8, 2.69, 2.71, 15.7], ["Rh", 1.3, 2, 6, 2.45, 2.5, 13.7], ["Al", 1.3, 2, 6, 2.48, 2.51, 13.9], ["Al", 0.0, 1, 8, 2.55, 2.56, 13.0], ["Rh", 0.0, 1, 8, 2.56, 2.56, 13.1], ["Rh", 2.18, 2, 8, 2.48, 2.63, 14.1], ["Al", 2.05, 2, 8, 2.48, 2.65, 14.3], ["Al", 1.5, 2, 8, 2.56, 2.65, 14.0], ["Rh", 1.55, 2, 8, 2.56, 2.64, 14.0], ["Rh", 3.36, 2, 8, 2.59, 2.59, 13.5], ["Rh", 2.87, 2, 8, 2.49, 2.6, 13.3], ["Rh", "bulk", null, 8, 2.58, 2.58, 13.2], ["Al", "bulk", null, 8, 2.58, 2.58, 13.2]]}, "r²SCAN_other_forms": [{"repeat_in_coincidence_cells": 2, "boundary_energy_J_m2": 1.492, "excess_volume_A3_per_A2": 0.46}, {"repeat_in_coincidence_cells": 1, "boundary_energy_J_m2": 1.619, "excess_volume_A3_per_A2": 0.42}], "r²SCAN_structure": {"about": "The relaxed bicrystal, in Cartesian Å. One boundary lies at z = 12.68, and the other at about 0.", "cell": [[2.979, 0.0, 0.0], [0.0, 15.188, 0.0], [0.0, 0.0, 25.352]], "atoms": ["Al 0.00 6.36 0.00", "Al 0.00 9.44 0.00", "Rh 1.49 13.94 0.00", "Rh 1.49 1.87 0.00", "Rh 1.49 11.06 1.30", "Al 0.00 3.49 1.30", "Al 0.00 0.42 1.50", "Rh 1.49 8.05 1.55", "Al 0.00 12.90 2.05", "Rh 1.49 5.27 2.18", "Al 0.00 9.87 2.84", "Rh 1.49 2.26 2.87", "Rh 1.49 14.58 3.36", "Al 0.00 6.99 3.37", "Al 0.00 4.10 3.99", "Rh 1.49 11.69 4.04", "Rh 1.49 8.74 4.57", "Al 0.00 1.12 4.58", "Al 0.00 13.42 5.14", "Rh 1.49 5.84 5.18", "Rh 1.49 2.91 5.73", "Al 0.00 10.53 5.74", "Al 0.00 7.59 6.34", "Rh 1.49 0.00 6.34", "Al 0.00 4.65 6.94", "Rh 1.49 12.28 6.95", "Rh 1.49 9.35 7.49", "Al 0.00 1.76 7.53", "Al 0.00 14.06 8.09", "Rh 1.49 6.45 8.11", "Rh 1.49 3.49 8.63", "Al 0.00 11.09 8.69", "Al 0.00 8.20 9.31", "Rh 1.49 0.61 9.31", "Rh 1.49 12.92 9.81", "Al 0.00 5.31 9.84", "Rh 1.49 9.92 10.49", "Al 0.00 2.28 10.63", "Rh 1.49 7.14 11.13", "Al 0.00 14.77 11.18", "Al 0.00 11.70 11.38", "Rh 1.49 4.12 11.38", "Al 0.00 8.83 12.68", "Al 0.00 5.74 12.68", "Rh 1.49 1.25 12.68", "Rh 1.49 13.32 12.68", "Rh 1.49 4.12 13.97", "Al 0.00 11.70 13.98", "Al 0.00 14.77 14.17", "Rh 1.49 7.14 14.22", "Al 0.00 2.28 14.72", "Rh 1.49 9.92 14.86", "Al 0.00 5.31 15.51", "Rh 1.49 12.92 15.54", "Rh 1.49 0.61 16.04", "Al 0.00 8.20 16.04", "Al 0.00 11.09 16.66", "Rh 1.49 3.49 16.72", "Rh 1.49 6.45 17.24", "Al 0.00 14.06 17.26", "Al 0.00 1.76 17.82", "Rh 1.49 9.35 17.86", "Rh 1.49 12.28 18.41", "Al 0.00 4.65 18.41", "Al 0.00 7.59 19.01", "Rh 1.49 0.00 19.01", "Al 0.00 10.53 19.61", "Rh 1.49 2.91 19.62", "Rh 1.49 5.84 20.17", "Al 0.00 13.42 20.21", "Al 0.00 1.12 20.77", "Rh 1.49 8.74 20.78", "Rh 1.49 11.69 21.31", "Al 0.00 4.10 21.37", "Al 0.00 6.99 21.99", "Rh 1.49 14.58 21.99", "Rh 1.49 2.26 22.48", "Al 0.00 9.87 22.51", "Rh 1.49 5.27 23.17", "Al 0.00 12.90 23.30", "Rh 1.49 8.05 23.81", "Al 0.00 0.42 23.85", "Al 0.00 3.49 24.05", "Rh 1.49 11.06 24.06"]}, "run_times": ["search for the boundary's low forms, on the learned potential NEP89 (in LAMMPS) and the learned potential PET-MAD, 2 runs: 300 to 356 s each on 16 vCPUs (Intel Xeon).", "r²SCAN relaxation of the bulk, in our DFT code (2 atoms): 17 s on 16 vCPUs (AMD EPYC).", "r²SCAN relaxation of one form of the boundary, with single points of it and of the perfect crystal, in our DFT code, 3 runs (80 to 84 atoms): 163 to 217 s each on 16 vCPUs (AMD EPYC).", "r²SCAN relaxation of one form of the boundary, with single points of it and of the perfect crystal, in our DFT code (172 atoms): 360 s on 32 vCPUs (Intel Xeon).", "r²SCAN single points of the bicrystal and the perfect crystal, in our DFT code, 2 runs (84 atoms): 428 to 471 s each on 16 vCPUs (AMD EPYC).", "search for the weakest cut, on the learned potential PET-MAD (84 atoms): 47 s on 16 vCPUs (AMD EPYC).", "r²SCAN relaxation and single point of the cleaved cell, in our DFT code, 2 runs (84 atoms): 855 to 985 s each on 16 vCPUs (AMD EPYC).", "PBEsol relaxation of the bulk, in our DFT code (2 atoms): 13 s on 16 vCPUs (AMD EPYC).", "PBEsol single points of the bicrystal and the perfect crystal, in our DFT code (84 atoms): 200 s on 16 vCPUs (AMD EPYC).", "PBEsol single point of the cleaved cell, in our DFT code (84 atoms): 338 s on 16 vCPUs (AMD EPYC).", "RPBE relaxation of the bulk, in our DFT code (2 atoms): 14 s on 16 vCPUs (AMD EPYC).", "RPBE single points of the bicrystal and the perfect crystal, in our DFT code (84 atoms): 244 s on 16 vCPUs (AMD EPYC).", "RPBE single point of the cleaved cell, in our DFT code (84 atoms): 432 s on 16 vCPUs (AMD EPYC).", "r²SCAN single points of the bicrystal and the perfect crystal, in our DFT code (172 atoms): 722 s on 32 vCPUs (Intel Xeon)."]}